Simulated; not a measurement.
{"material": "I4/m Ba₂CaWO₆(001) on Pm-3m ScF₃(100)", "family": "junctions of semiconductors and insulators", "design": {"substrate": "ScF3", "film": "Ba2CaWO6", "fit": 1}, "method": "One abrupt interface between two stoichiometric slabs in vacuum, at 0 K, with the film strained to the substrate. Indices are on the axes of each space group's standard setting. Each crystal was relaxed beforehand in r²SCAN+rVV10 in VASP. The learned potential PET-MAD ranked its faces and endings, and with D3 chose the arrangement, and but for magnetic metals and some other magnets set the film's thinning and inner displacements and each slab's far face, which DFT holds as they are. r²SCAN+rVV10 in our DFT code (PAW, 480 eV, dipole correction) relaxed up to 6 Å on each side of the interface, and the same atoms of each slab alone, for up to three pairs of endings. The values are those of the pair with the highest work of separation less the cost of its two cuts, which is the potential's less what the bare slabs gain in DFT. Band edges are those of the unstrained bulk crystals in HSE06, plus any spin–orbit shift from r²SCAN in VASP, lined up by the atoms' potentials in each slab's middle, and followed to the interface along any field there.", "check_against_measurements": {"summary": "The valence offsets were compared with published measurements on 103 pairs, whatever face was measured, and the conduction offsets on 40, many of them derived from measured gaps. They were 0.91 and 0.93 eV off (root mean square). Half of the valence offsets were within 0.38 eV, but 19 missed by over 1 eV, and the worst by 3.9 eV. Sorted afterwards, those with a face that is said to be made neutral by a partly filled plane, or with a warning of a field, did no better than predicting no change, and those with a gap of over 6 eV were about 1.2 eV off. The work and the dipole are unchecked. About a fifth of the library was added after this comparison: most of its magnets, ordered alloys and semimetals, every crystal of over 24 atoms, and those with Pr, Nd or a noble gas.", "properties": {"valence offset": {"bar": "missed, with a mean error in a change of 0.92 eV, against a bar of 0.35 and 1.76 for predicting no change", "least_change_taken_as_resolved": "0.95 eV"}, "conduction offset": {"bar": "missed, with a mean error in a change of 0.70 eV, against a bar of 0.35 and 1.42 for predicting no change", "least_change_taken_as_resolved": "0.95 eV"}}}, "known_limit": "Our DFT code often warns that a k-mesh, which is shifted off Γ, lacks the crystal's symmetry. For 107 bulk crystals with that warning, the HSE06 gaps were within 0.1 eV of VASP's. Its effect on the slabs is untested.", "warnings": ["Nothing tests how far the two crystals would react in time, or whether this interface could be grown. Other faces, endings or oxygen contents can give very different values."], "caution": "Some of these results are doubtful; see the notes after them.", "substrate": {"formula": "ScF3", "space_group": "Pm-3m", "lattice_lengths_A": [4.032, 4.032, 4.032], "face": "(100)", "cells_in_the_ending": 2, "outer_planes_before_relaxing": "F, Sc₂F₄ at 2.0 Å", "on_the_relaxed_bare_face": "each element's outermost atom lies at a depth of 0.0 Å for F and 1.8 Å for Sc", "hse06_gap_eV": 8.79, "r2scan_rvv10_gap_without_spin_orbit_coupling_eV": 6.98, "spin_orbit_coupling_included": false, "bare_ionisation_energy_eV": 11.95, "bare_electron_affinity_eV": 3.15}, "film": {"formula": "Ba2CaWO6", "space_group": "I4/m", "lattice_lengths_A": [5.925, 5.925, 8.382], "face": "(001)", "cells_in_the_ending": 1, "outer_planes_before_relaxing": "Ba₂O, O at 0.3 Å, CaWO₄ at 2.3 Å", "on_the_relaxed_bare_face": "each element's outermost atom lies at a depth of 0.0 Å for O, 0.2 Å for Ba, 2.3 Å for Ca and 2.3 Å for W", "note": "The lattice lengths are the unstrained crystal's, and the bare levels the strained film's.", "hse06_gap_eV": 4.25, "r2scan_rvv10_gap_without_spin_orbit_coupling_eV": 3.27, "spin_orbit_coupling_included": true, "bare_ionisation_energy_eV": 4.99, "bare_electron_affinity_eV": 0.74}, "fit": "1 cell of Ba₂CaWO₆(001) on 2 of ScF₃(100), with [010] along [011], in 32.5 Å² and 90 atoms; the film is strained by −3.8% and −3.8% in the plane and +2.7% along its normal", "values": {"valence_offset_eV": 2.74, "conduction_offset_eV": -1.81, "work_of_separation_J_per_m2": 1.7, "shortest_distance_across_A": 1.96, "interface_dipole_eV": -4.22, "alignment": "straddling (type I), with the lower conduction edge in Ba₂CaWO₆ and the higher valence edge in Ba₂CaWO₆"}, "standard_errors": {}, "definitions": {"valence_offset_eV": "The film's valence edge less the substrate's.", "conduction_offset_eV": "The film's conduction edge less the substrate's.", "work_of_separation_J_per_m2": "The energy to part the interface into two relaxed slabs, with the film still strained.", "shortest_distance_across_A": "The shortest distance between an atom of the substrate and one of the film.", "interface_dipole_eV": "How far joining raises the film's levels against the substrate's, from where a common vacuum level puts them."}, "search": ["the learned potential PET-MAD, with D3's dispersion, relaxed 32 placings of 2 pairs of endings, and has a work of separation of 1.72 J/m² for this one", "ScF₃(100) is made neutral by a partly filled outer plane, and ends, before relaxing and in 2 cells of its face, in F, Sc₂F₄ at 2.0 Å", "Ba₂CaWO₆ ends, before relaxing and in one cell of its face, in Ba₂O, O at 0.3 Å, CaWO₄ at 2.3 Å"], "other_endings": ["in the same DFT with Ba₂CaWO₆ ending in CaWO₄, Ba₂O at 2.0 Å, O at 2.3 Å, which ranks 0.77 J/m² behind: valence offset +3.54 eV, conduction offset −1.01 eV, dipole −1.97 eV and work of separation 0.94 J/m², with a bare ionisation energy of 6.44 eV for Ba₂CaWO₆ and O–Sc nearest across (its joined cell's furthest atom, of O, moved 1.21 Å; less sure, for a rearranged joined cell)"], "bonding": "shortest distance across 1.96 Å (O–Sc, the film's atom first); contacts within 1.17 times their covalent radii and 0.7 Å of both atoms' shortest: O–Sc 3.1 per nm² at 1.96 Å, Ba–F 24.6 per nm² at 2.75–3.02 Å", "structure": {"cell_A": [[4.032, 4.032, 0.0], [-4.032, 4.032, 0.0], [0.0, 0.0, 53.76]], "symbols": "F Sc F F Sc F F F F Sc F F Sc F F F F Sc F F Sc F F F F Sc F F Sc F F F F Sc F F Sc F F F Ca W O O O O O Ba Ba O Ca W O O O O O Ba Ba O Ca W O O O O O Ba Ba O Ca W O O O O O Ba Ba O Ca W O O O O O Ba Ba O", "substrate_atoms": 40, "positions_from_the_learned_potential_A": [[0.01, 0.03, 6.72], [-0.0, 8.06, 8.55], [1.97, 4.04, 8.63], [-0.02, 6.0, 8.62], [-0.0, 4.03, 8.85], [-1.97, 4.02, 8.65], [0.01, 2.06, 8.65], [4.03, 4.03, 10.74], [0.0, 4.04, 10.77], [0.0, 0.0, 12.76], [2.02, 4.03, 12.76], [-0.0, 6.05, 12.76], [0.0, 4.03, 12.76], [-2.02, 4.03, 12.76], [0.0, 2.02, 12.76], [0.0, 0.0, 14.78], [0.0, 4.03, 14.78], [0.0, 0.0, 16.79], [2.02, 4.03, 16.79], [-0.0, 6.05, 16.79], [0.0, 4.03, 16.79], [-2.02, 4.03, 16.79], [0.0, 2.02, 16.79], [0.0, 0.0, 18.81], [0.0, 4.03, 18.81], [0.0, 0.0, 20.83], [2.02, 4.03, 20.83], [-0.0, 6.05, 20.83], [0.0, 4.03, 20.83], [-2.02, 4.03, 20.83], [0.0, 2.02, 20.83], [-3.84, 3.86, 22.93], [-0.22, 4.25, 22.82], [-3.46, 3.47, 24.92], [1.6, 2.46, 23.07], [0.6, 5.43, 25.0], [0.65, 3.39, 24.36], [-1.39, 3.36, 25.0], [0.55, 1.51, 25.24], [2.53, 3.56, 25.23], [-3.45, 3.47, 46.81], [0.58, 3.48, 46.37], [2.48, 3.46, 46.21], [-1.31, 3.5, 46.21], [0.61, 5.17, 47.04], [0.56, 1.77, 46.98], [0.59, 3.5, 44.49], [-1.44, 5.49, 44.37], [-1.42, 1.46, 44.37], [-3.45, 3.47, 44.16], [0.58, 3.48, 42.15], [-3.45, 3.47, 42.23], [-1.59, 3.11, 42.18], [2.75, 3.84, 42.19], [0.94, 1.31, 42.24], [0.21, 5.65, 42.22], [-3.45, 3.48, 40.25], [-1.44, 1.46, 40.05], [-1.44, 5.5, 40.05], [0.58, 3.48, 39.85], [-3.45, 3.48, 37.9], [0.58, 3.48, 37.9], [2.45, 3.22, 37.9], [-1.29, 3.74, 37.9], [0.84, 5.35, 37.9], [0.32, 1.61, 37.9], [0.58, 3.48, 35.95], [-1.44, 5.49, 35.74], [-1.44, 1.46, 35.75], [-3.45, 3.48, 35.54], [0.58, 3.48, 33.59], [-3.45, 3.48, 33.59], [-1.58, 3.22, 33.59], [2.74, 3.74, 33.59], [0.84, 1.32, 33.6], [0.32, 5.64, 33.59], [-3.46, 3.48, 31.65], [-1.43, 1.47, 31.46], [-1.43, 5.5, 31.45], [0.59, 3.46, 31.24], [-3.46, 3.47, 29.27], [0.58, 3.48, 29.27], [2.44, 3.09, 29.26], [-1.29, 3.86, 29.31], [0.96, 5.34, 29.32], [0.2, 1.61, 29.29], [0.55, 3.5, 27.36], [-1.43, 5.47, 27.15], [-1.45, 1.46, 27.17], [-3.41, 3.42, 26.88]], "relaxed_positions_A": [[0.01, 0.03, 6.72], [-0.0, 8.06, 8.55], [1.97, 4.04, 8.63], [-0.02, 6.0, 8.62], [-0.0, 4.03, 8.85], [-1.97, 4.02, 8.65], [0.01, 2.06, 8.65], [4.03, 4.03, 10.74], [0.0, 4.04, 10.77], [0.0, 0.0, 12.76], [2.02, 4.03, 12.76], [0.0, 6.05, 12.76], [0.0, 4.03, 12.76], [-2.02, 4.03, 12.76], [0.0, 2.02, 12.76], [0.0, 0.0, 14.78], [0.0, 4.03, 14.78], [0.0, 0.0, 16.79], [2.02, 4.03, 16.79], [0.0, 6.05, 16.79], [0.0, 4.03, 16.79], [-2.02, 4.03, 16.79], [0.0, 2.02, 16.79], [0.0, 0.0, 18.81], [0.0, 4.03, 18.81], [0.0, 0.0, 20.83], [2.02, 4.03, 20.83], [0.0, 6.05, 20.83], [0.0, 4.03, 20.83], [-2.02, 4.03, 20.83], [0.0, 2.02, 20.83], [-3.85, 3.86, 22.91], [-0.22, 4.25, 22.81], [-3.45, 3.45, 24.89], [1.6, 2.46, 23.04], [0.62, 5.41, 24.98], [0.66, 3.38, 24.35], [-1.38, 3.34, 24.96], [0.56, 1.49, 25.2], [2.55, 3.54, 25.2], [-3.44, 3.45, 46.78], [0.59, 3.47, 46.34], [2.48, 3.45, 46.18], [-1.3, 3.49, 46.18], [0.61, 5.16, 47.01], [0.57, 1.75, 46.95], [0.59, 3.49, 44.46], [-1.43, 5.48, 44.34], [-1.41, 1.45, 44.34], [-3.44, 3.45, 44.13], [0.59, 3.46, 42.12], [-3.45, 3.46, 42.19], [-1.59, 3.1, 42.15], [2.76, 3.83, 42.15], [0.95, 1.29, 42.21], [0.22, 5.63, 42.18], [-3.45, 3.47, 40.22], [-1.43, 1.45, 40.02], [-1.43, 5.48, 40.02], [0.59, 3.47, 39.81], [-3.45, 3.47, 37.86], [0.59, 3.47, 37.86], [2.45, 3.2, 37.86], [-1.28, 3.73, 37.86], [0.85, 5.33, 37.87], [0.32, 1.6, 37.86], [0.59, 3.47, 35.91], [-1.43, 5.48, 35.71], [-1.43, 1.45, 35.71], [-3.45, 3.47, 35.51], [0.58, 3.47, 33.56], [-3.45, 3.47, 33.56], [-1.58, 3.2, 33.56], [2.75, 3.73, 33.56], [0.85, 1.3, 33.56], [0.32, 5.63, 33.56], [-3.45, 3.47, 31.61], [-1.43, 1.45, 31.43], [-1.43, 5.48, 31.42], [0.59, 3.45, 31.19], [-3.45, 3.46, 29.24], [0.58, 3.46, 29.23], [2.44, 3.07, 29.22], [-1.28, 3.86, 29.26], [0.97, 5.32, 29.28], [0.19, 1.6, 29.24], [0.55, 3.49, 27.31], [-1.42, 5.46, 27.12], [-1.44, 1.45, 27.14], [-3.4, 3.41, 26.85]], "largest_force_eV_per_A": 0.057}, "notes_on_the_results": {"warnings": ["ScF₃'s bare levels, and so the dipole, are those of its partly filled plane, and may be far from a real surface's. So may the line-up, where the crystals hardly bond.", "The slab of Ba₂CaWO₆ carries a field, by which its levels are put 0.15 eV lower at the interface than in its middle. The values are less sure for that.", "In the slab of Ba₂CaWO₆, the elements' potentials have shifted from the bulk's by amounts that differ by 0.50 eV, and their mean places its edges.", "The joined cell has rearranged, moving an atom of F in ScF₃ by 3.1 Å, and another search could end elsewhere."]}, "run_times": ["structure search with the learned potential PET-MAD and D3 (90 atoms): 324 s on 16 vCPUs (AMD EPYC).", "r²SCAN+rVV10 potentials and edges of a bulk crystal in our DFT code, 2 runs (4 to 10 atoms): 6 to 16 s each on 16 vCPUs (AMD EPYC, Intel Xeon).", "HSE06 band edges of a bulk crystal in our DFT code, 2 runs (4 to 10 atoms): 5 to 11 s each on 16 vCPUs (AMD EPYC).", "r²SCAN+rVV10 relaxation of a slab in our DFT code, 5 runs (40 to 90 atoms): 72 to 701 s each on 16 vCPUs (Intel Xeon).", "r²SCAN+rVV10 single point of a slab in our DFT code, 5 runs (40 to 90 atoms): 15 to 91 s each on 16 vCPUs (AMD EPYC, Intel Xeon)."]}